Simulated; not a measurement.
{"material": "Pnma Ca₂Ge(100) on P4/nmm BaHfN₂(001)", "family": "junctions of semiconductors and insulators", "design": {"substrate": "BaHfN2", "film": "Ca2Ge", "fit": 1}, "method": "One abrupt interface between two stoichiometric slabs in vacuum, at 0 K, with the film strained to the substrate. Indices are on the axes of each space group's standard setting. Each crystal was relaxed beforehand in r²SCAN+rVV10 in VASP. The learned potential PET-MAD ranked its faces and endings, and with D3 chose the arrangement, and but for magnetic metals and some other magnets set the film's thinning and inner displacements and each slab's far face, which DFT holds as they are. r²SCAN+rVV10 in our DFT code (PAW, 480 eV, dipole correction) relaxed up to 6 Å on each side of the interface, and the same atoms of each slab alone, for up to three pairs of endings. The values are those of the pair with the highest work of separation less the cost of its two cuts, which is the potential's less what the bare slabs gain in DFT. Band edges are those of the unstrained bulk crystals in HSE06, plus any spin–orbit shift from r²SCAN in VASP, lined up by the atoms' potentials in each slab's middle, and followed to the interface along any field there.", "check_against_measurements": {"summary": "The valence offsets were compared with published measurements on 103 pairs, whatever face was measured, and the conduction offsets on 40, many of them derived from measured gaps. They were 0.91 and 0.93 eV off (root mean square). Half of the valence offsets were within 0.38 eV, but 19 missed by over 1 eV, and the worst by 3.9 eV. Sorted afterwards, those with a face that is said to be made neutral by a partly filled plane, or with a warning of a field, did no better than predicting no change, and those with a gap of over 6 eV were about 1.2 eV off. The work and the dipole are unchecked. About a fifth of the library was added after this comparison: most of its magnets, ordered alloys and semimetals, every crystal of over 24 atoms, and those with Pr, Nd or a noble gas.", "properties": {"valence offset": {"bar": "missed, with a mean error in a change of 0.92 eV, against a bar of 0.35 and 1.76 for predicting no change", "least_change_taken_as_resolved": "0.95 eV"}, "conduction offset": {"bar": "missed, with a mean error in a change of 0.70 eV, against a bar of 0.35 and 1.42 for predicting no change", "least_change_taken_as_resolved": "0.95 eV"}}}, "warnings": ["Nothing tests how far the two crystals would react in time, or whether this interface could be grown. Other faces, endings or oxygen contents can give very different values."], "caution": "Some of these results are doubtful; see the notes after them.", "substrate": {"formula": "BaHfN2", "space_group": "P4/nmm", "lattice_lengths_A": [4.123, 4.123, 8.356], "face": "(001)", "cells_in_the_ending": 1, "outer_planes_before_relaxing": "BaN, Hf at 2.2 Å, N₂ at 2.9 Å", "on_the_relaxed_bare_face": "each element's outermost atom lies at a depth of 0.0 Å for Ba, 0.3 Å for N and 2.2 Å for Hf", "hse06_gap_eV": 2.14, "r2scan_rvv10_gap_without_spin_orbit_coupling_eV": 1.6, "spin_orbit_coupling_included": true, "bare_ionisation_energy_eV": 2.51, "bare_electron_affinity_eV": 0.37}, "film": {"formula": "Ca2Ge", "space_group": "Pnma", "lattice_lengths_A": [7.615, 4.823, 8.999], "face": "(100)", "cells_in_the_ending": 1, "outer_planes_before_relaxing": "Ca, Ca at 1.0 Å, Ge₂ at 1.8 Å, Ca at 2.5 Å (the cut goes through a plane of Ca₂, and leaves it partly filled, with Ca)", "on_the_relaxed_bare_face": "each element's outermost atom lies at a depth of 0.0 Å for Ca and 1.1 Å for Ge", "note": "The lattice lengths are the unstrained crystal's, and the bare levels the strained film's.", "hse06_gap_eV": 0.69, "r2scan_rvv10_gap_without_spin_orbit_coupling_eV": 0.56, "spin_orbit_coupling_included": true, "bare_ionisation_energy_eV": 2.3, "bare_electron_affinity_eV": 1.61}, "fit": "2 cells of Ca₂Ge(100) on 5 of BaHfN₂(001), with [010] along [120], in 85.0 Å² and 192 atoms; the film is strained by +2.5% and −4.4% in the plane and +0.9% along its normal", "values": {"valence_offset_eV": 1.78, "conduction_offset_eV": 0.33, "work_of_separation_J_per_m2": 1.21, "shortest_distance_across_A": 2.29, "interface_dipole_eV": 1.57, "alignment": "staggered (type II), with the lower conduction edge in BaHfN₂ and the higher valence edge in Ca₂Ge"}, "standard_errors": {}, "definitions": {"valence_offset_eV": "The film's valence edge less the substrate's.", "conduction_offset_eV": "The film's conduction edge less the substrate's.", "work_of_separation_J_per_m2": "The energy to part the interface into two relaxed slabs, with the film still strained.", "shortest_distance_across_A": "The shortest distance between an atom of the substrate and one of the film.", "interface_dipole_eV": "How far joining raises the film's levels against the substrate's, from where a common vacuum level puts them."}, "search": ["the learned potential PET-MAD, with D3's dispersion, relaxed 32 placings, and has a work of separation of 1.15 J/m² for this one", "BaHfN₂ ends, before relaxing and in one cell of its face, in BaN, Hf at 2.2 Å, N₂ at 2.9 Å", "Ca₂Ge ends, before relaxing and in one cell of its face, in Ca, Ca at 1.0 Å, Ge₂ at 1.8 Å, Ca at 2.5 Å (the cut goes through a plane of Ca₂, and leaves it partly filled, with Ca)"], "other_endings": [], "bonding": "shortest distance across 2.29 Å (Ca–N, the film's atom first); contacts within 1.17 times their covalent radii and 0.7 Å of both atoms' shortest: Ca–N 4.7 per nm² at 2.29–2.48 Å, Ge–Ba 4.7 per nm² at 3.47–3.70 Å, Ca–Ba 1.2 per nm² at 4.05 Å", "structure": {"cell_A": [[4.123, 8.246, 0.0], [-8.246, 4.123, 0.0], [0.0, 0.0, 60.48]], "symbols": "Ba N Hf N N Hf N Ba Ba N Hf N N Hf N Ba Ba N Hf N N Hf N Ba Ba N Hf N N Hf N Ba Ba N Hf N N Hf N Ba Ba N Hf N N Hf N Ba Ba N Hf N N Hf N Ba Ba N Hf N N Hf N Ba Ba N Hf N N Hf N Ba Ba N Hf N N Hf N Ba Ba N Hf N N Hf N Ba Ba N Hf N N Hf N Ba Ba N Hf N N Hf N Ba Ba N Hf N N Hf N Ba Ba N Hf N N Hf N Ba Ca Ca Ge Ge Ca Ca Ca Ca Ge Ge Ca Ca Ca Ca Ge Ge Ca Ca Ca Ca Ge Ge Ca Ca Ca Ca Ge Ge Ca Ca Ca Ca Ge Ge Ca Ca Ca Ca Ge Ge Ca Ca Ca Ca Ge Ge Ca Ca Ca Ca Ge Ge Ca Ca Ca Ca Ge Ge Ca Ca Ca Ca Ge Ge Ca Ca Ca Ca Ge Ge Ca Ca", "substrate_atoms": 120, "positions_from_the_learned_potential_A": [[-4.12, 6.18, 6.9], [-2.07, 4.12, 7.25], [-2.06, 4.12, 9.21], [-4.12, 4.12, 9.93], [-2.06, 6.18, 9.93], [-4.12, 6.18, 10.64], [-4.12, 6.18, 12.62], [-2.06, 4.12, 12.84], [-4.12, 6.18, 15.37], [-2.06, 4.12, 15.59], [-2.06, 4.12, 17.57], [-4.12, 4.12, 18.28], [-2.06, 6.18, 18.28], [-4.12, 6.18, 19.0], [-4.12, 6.18, 20.98], [-2.06, 4.12, 21.19], [-4.12, 6.18, 23.73], [-2.06, 4.12, 23.94], [-2.07, 4.12, 25.92], [-4.13, 4.11, 26.69], [-2.07, 6.19, 26.63], [-4.1, 6.17, 27.38], [-4.09, 6.16, 29.38], [-1.84, 3.91, 29.66], [-4.12, 10.3, 6.9], [-2.07, 8.24, 7.25], [-2.06, 8.24, 9.21], [-4.12, 8.24, 9.93], [-2.06, 10.3, 9.93], [-4.12, 10.31, 10.64], [-4.12, 10.31, 12.62], [-2.06, 8.25, 12.84], [-4.12, 10.31, 15.37], [-2.06, 8.25, 15.59], [-2.06, 8.25, 17.57], [-4.12, 8.25, 18.28], [-2.06, 10.31, 18.28], [-4.12, 10.31, 19.0], [-4.12, 10.31, 20.98], [-2.06, 8.25, 21.19], [-4.12, 10.31, 23.73], [-2.06, 8.25, 23.94], [-2.06, 8.25, 25.92], [-4.11, 8.26, 26.72], [-2.07, 10.31, 26.69], [-4.16, 10.35, 27.35], [-4.14, 10.42, 29.33], [-2.33, 8.34, 29.41], [0.0, 2.06, 6.9], [-6.19, 4.12, 7.25], [-6.18, 4.12, 9.21], [-4.12, 12.37, 9.93], [-6.18, 6.18, 9.93], [0.0, 2.06, 10.64], [-0.0, 2.06, 12.62], [-6.18, 4.12, 12.84], [-0.0, 2.06, 15.37], [-6.18, 4.12, 15.59], [-6.18, 4.12, 17.57], [0.0, 0.0, 18.28], [-6.18, 6.18, 18.28], [-0.0, 2.06, 19.0], [-0.0, 2.06, 20.98], [-6.18, 4.12, 21.19], [-0.0, 2.06, 23.73], [-6.18, 4.12, 23.94], [-6.17, 4.12, 25.91], [-0.0, 0.01, 26.58], [-6.14, 6.18, 26.61], [0.03, 2.08, 27.27], [0.06, 2.07, 29.22], [-6.15, 4.28, 29.47], [0.0, 6.18, 6.9], [2.05, 4.12, 7.25], [-6.18, 8.24, 9.21], [0.0, 4.12, 9.93], [2.06, 6.18, 9.93], [0.0, 6.18, 10.64], [0.0, 6.18, 12.62], [2.06, 4.12, 12.84], [0.0, 6.18, 15.37], [2.06, 4.12, 15.59], [2.06, 4.12, 17.57], [-0.0, 4.12, 18.28], [2.06, 6.18, 18.28], [0.0, 6.18, 19.0], [0.0, 6.18, 20.98], [2.06, 4.12, 21.19], [0.0, 6.18, 23.73], [2.06, 4.12, 23.94], [-6.16, 8.25, 25.92], [0.01, 4.13, 26.57], [2.05, 6.2, 26.61], [0.0, 6.17, 27.34], [0.01, 6.12, 29.31], [1.98, 4.04, 29.91], [0.0, 10.3, 6.9], [2.05, 8.24, 7.25], [2.06, 8.24, 9.21], [0.0, 8.24, 9.93], [-2.06, 2.06, 9.93], [0.0, 10.31, 10.64], [-4.12, 2.06, 12.62], [2.06, 8.25, 12.84], [-4.12, 2.06, 15.37], [2.06, 8.25, 15.59], [2.06, 8.25, 17.57], [-0.0, 8.25, 18.28], [-2.06, 2.06, 18.28], [-4.12, 2.06, 19.0], [-4.12, 2.06, 20.98], [2.06, 8.25, 21.19], [-4.12, 2.06, 23.73], [2.06, 8.25, 23.94], [2.05, 8.26, 25.91], [-0.01, 8.26, 26.67], [-2.08, 2.07, 26.69], [-0.02, 10.31, 27.41], [-0.04, 10.25, 29.42], [2.1, 8.34, 29.44], [-2.15, 2.48, 53.58], [-5.45, 4.14, 53.14], [-0.62, 9.45, 52.46], [0.36, 1.23, 52.03], [2.01, 8.14, 51.34], [-3.12, 10.7, 50.48], [-3.27, 3.05, 50.1], [-0.02, 1.42, 49.02], [1.54, 8.38, 48.35], [-5.67, 4.25, 48.29], [-1.07, 9.68, 47.58], [-4.32, 11.29, 46.56], [-2.11, 2.48, 46.25], [-5.35, 4.08, 45.22], [-0.75, 9.51, 44.51], [0.28, 1.27, 44.46], [1.86, 8.21, 43.74], [-3.14, 10.72, 42.72], [-3.28, 3.05, 42.4], [-0.04, 1.44, 41.38], [1.54, 8.38, 40.67], [-5.67, 4.25, 40.61], [-1.07, 9.68, 39.9], [-4.32, 11.29, 38.88], [-2.11, 2.48, 38.56], [-5.35, 4.08, 37.54], [-0.75, 9.51, 36.83], [0.31, 1.26, 36.73], [1.9, 8.21, 35.96], [-3.1, 10.75, 35.04], [-3.3, 3.22, 34.74], [-0.07, 1.64, 33.34], [1.74, 8.14, 32.93], [-5.8, 4.21, 32.98], [-0.27, 10.14, 31.83], [-4.02, 10.88, 31.65], [-0.09, 6.61, 53.58], [-3.39, 8.26, 53.14], [-2.68, 5.33, 52.46], [2.42, 5.35, 52.03], [-0.05, 4.01, 51.34], [-5.18, 6.58, 50.48], [-1.21, 7.18, 50.1], [2.04, 5.55, 49.02], [-0.52, 4.25, 48.35], [-3.61, 8.37, 48.29], [-3.13, 5.56, 47.58], [-6.38, 7.17, 46.56], [-0.05, 6.6, 46.25], [-3.29, 8.21, 45.22], [-2.81, 5.39, 44.51], [2.34, 5.39, 44.46], [-0.2, 4.08, 43.74], [-5.2, 6.6, 42.72], [-1.22, 7.17, 42.4], [2.02, 5.56, 41.38], [-0.52, 4.25, 40.67], [-3.61, 8.37, 40.61], [-3.13, 5.56, 39.9], [-6.38, 7.17, 38.88], [-0.05, 6.6, 38.56], [-3.29, 8.21, 37.54], [-2.81, 5.39, 36.83], [2.34, 5.37, 36.79], [-0.23, 4.07, 36.09], [-5.16, 6.46, 35.06], [-1.33, 7.2, 34.71], [1.98, 5.29, 33.79], [-0.92, 4.39, 33.07], [-3.46, 8.41, 32.94], [-0.26, 6.63, 31.51], [-3.76, 5.83, 31.81]], "relaxed_positions_A": [[-4.12, 6.18, 6.9], [-2.07, 4.12, 7.25], [-2.06, 4.12, 9.21], [-4.12, 4.12, 9.93], [-2.06, 6.18, 9.93], [-4.12, 6.18, 10.64], [-4.12, 6.18, 12.62], [-2.06, 4.12, 12.84], [-4.12, 6.18, 15.37], [-2.06, 4.12, 15.59], [-2.06, 4.12, 17.57], [-4.12, 4.12, 18.28], [-2.06, 6.18, 18.28], [-4.12, 6.18, 19.0], [-4.12, 6.18, 20.98], [-2.06, 4.12, 21.19], [-4.12, 6.18, 23.73], [-2.06, 4.12, 23.94], [-2.07, 4.12, 25.92], [-4.13, 4.12, 26.67], [-2.07, 6.19, 26.62], [-4.11, 6.17, 27.37], [-4.1, 6.18, 29.36], [-1.83, 3.89, 29.69], [-4.12, 10.3, 6.9], [-2.07, 8.24, 7.25], [-2.06, 8.24, 9.21], [-4.12, 8.24, 9.93], [-2.06, 10.3, 9.93], [-4.12, 10.31, 10.64], [-4.12, 10.31, 12.62], [-2.06, 8.25, 12.84], [-4.12, 10.31, 15.37], [-2.06, 8.25, 15.59], [-2.06, 8.25, 17.57], [-4.12, 8.25, 18.28], [-2.06, 10.31, 18.28], [-4.12, 10.31, 19.0], [-4.12, 10.31, 20.98], [-2.06, 8.25, 21.19], [-4.12, 10.31, 23.73], [-2.06, 8.25, 23.94], [-2.06, 8.25, 25.92], [-4.11, 8.26, 26.68], [-2.07, 10.31, 26.67], [-4.15, 10.34, 27.34], [-4.13, 10.41, 29.32], [-2.32, 8.34, 29.42], [0.0, 2.06, 6.9], [-6.19, 4.12, 7.25], [-6.18, 4.12, 9.21], [-4.12, 12.37, 9.93], [-6.18, 6.18, 9.93], [0.0, 2.06, 10.64], [0.0, 2.06, 12.62], [-6.18, 4.12, 12.84], [0.0, 2.06, 15.37], [-6.18, 4.12, 15.59], [-6.18, 4.12, 17.57], [0.0, 0.0, 18.28], [-6.18, 6.18, 18.28], [0.0, 2.06, 19.0], [0.0, 2.06, 20.98], [-6.18, 4.12, 21.19], [0.0, 2.06, 23.73], [-6.18, 4.12, 23.94], [-6.18, 4.12, 25.91], [-0.0, 0.01, 26.58], [-6.15, 6.18, 26.59], [0.03, 2.08, 27.26], [0.06, 2.07, 29.21], [-6.15, 4.29, 29.48], [0.0, 6.18, 6.9], [2.05, 4.12, 7.25], [-6.18, 8.24, 9.21], [0.0, 4.12, 9.93], [2.06, 6.18, 9.93], [0.0, 6.18, 10.64], [0.0, 6.18, 12.62], [2.06, 4.12, 12.84], [0.0, 6.18, 15.37], [2.06, 4.12, 15.59], [2.06, 4.12, 17.57], [0.0, 4.12, 18.28], [2.06, 6.18, 18.28], [0.0, 6.18, 19.0], [0.0, 6.18, 20.98], [2.06, 4.12, 21.19], [0.0, 6.18, 23.73], [2.06, 4.12, 23.94], [-6.17, 8.25, 25.92], [0.0, 4.14, 26.57], [2.05, 6.2, 26.61], [-0.0, 6.17, 27.34], [0.0, 6.11, 29.31], [1.98, 4.04, 29.92], [0.0, 10.3, 6.9], [2.05, 8.24, 7.25], [2.06, 8.24, 9.21], [0.0, 8.24, 9.93], [-2.06, 2.06, 9.93], [0.0, 10.31, 10.64], [-4.12, 2.06, 12.62], [2.06, 8.25, 12.84], [-4.12, 2.06, 15.37], [2.06, 8.25, 15.59], [2.06, 8.25, 17.57], [0.0, 8.25, 18.28], [-2.06, 2.06, 18.28], [-4.12, 2.06, 19.0], [-4.12, 2.06, 20.98], [2.06, 8.25, 21.19], [-4.12, 2.06, 23.73], [2.06, 8.25, 23.94], [2.05, 8.26, 25.91], [-0.01, 8.25, 26.66], [-2.08, 2.07, 26.66], [-0.02, 10.31, 27.4], [-0.04, 10.25, 29.4], [2.09, 8.33, 29.45], [-2.14, 2.47, 53.63], [-5.44, 4.12, 53.19], [-0.61, 9.43, 52.51], [0.37, 1.21, 52.08], [2.03, 8.12, 51.39], [-3.11, 10.69, 50.53], [-3.26, 3.04, 50.15], [-0.01, 1.41, 49.07], [1.55, 8.36, 48.4], [-5.66, 4.23, 48.34], [-1.06, 9.67, 47.63], [-4.31, 11.28, 46.61], [-2.1, 2.46, 46.29], [-5.34, 4.07, 45.27], [-0.74, 9.49, 44.56], [0.29, 1.25, 44.51], [1.87, 8.19, 43.79], [-3.13, 10.7, 42.77], [-3.27, 3.03, 42.45], [-0.03, 1.42, 41.43], [1.55, 8.36, 40.72], [-5.66, 4.23, 40.66], [-1.06, 9.67, 39.95], [-4.31, 11.28, 38.93], [-2.1, 2.46, 38.61], [-5.34, 4.07, 37.59], [-0.74, 9.49, 36.87], [0.33, 1.25, 36.74], [1.9, 8.2, 35.95], [-3.09, 10.74, 35.07], [-3.33, 3.23, 34.75], [-0.05, 1.64, 33.36], [1.75, 8.11, 32.89], [-5.8, 4.2, 32.96], [-0.26, 10.13, 31.8], [-4.01, 10.87, 31.65], [-0.08, 6.59, 53.63], [-3.38, 8.24, 53.19], [-2.67, 5.31, 52.51], [2.43, 5.34, 52.08], [-0.04, 4.0, 51.39], [-5.17, 6.56, 50.53], [-1.2, 7.16, 50.15], [2.05, 5.53, 49.07], [-0.51, 4.24, 48.4], [-3.6, 8.36, 48.34], [-3.12, 5.55, 47.63], [-6.37, 7.15, 46.61], [-0.04, 6.58, 46.29], [-3.28, 8.19, 45.27], [-2.8, 5.37, 44.56], [2.35, 5.37, 44.51], [-0.19, 4.07, 43.79], [-5.19, 6.58, 42.77], [-1.21, 7.15, 42.45], [2.04, 5.54, 41.43], [-0.51, 4.24, 40.72], [-3.6, 8.36, 40.66], [-3.12, 5.55, 39.95], [-6.37, 7.15, 38.93], [-0.04, 6.58, 38.61], [-3.28, 8.19, 37.59], [-2.8, 5.37, 36.87], [2.36, 5.35, 36.8], [-0.23, 4.06, 36.1], [-5.14, 6.45, 35.11], [-1.34, 7.2, 34.73], [1.99, 5.26, 33.78], [-0.97, 4.39, 33.1], [-3.41, 8.42, 32.95], [-0.29, 6.61, 31.53], [-3.78, 5.85, 31.79]], "largest_force_eV_per_A": 0.053}, "notes_on_the_results": {"warnings": ["The slab of BaHfN₂ carries a field, by which its levels are put 0.27 eV lower at the interface than in its middle. The values are less sure for that.", "Ca₂Ge's bare levels, and so the dipole, are those of its partly filled plane, and may be far from a real surface's. So may the line-up, where the crystals hardly bond.", "The joined cell has rearranged, moving an atom of Ca in Ca₂Ge by 3.1 Å, and another search could end elsewhere."]}, "run_times": ["structure search with the learned potential PET-MAD and D3 (192 atoms): 394 s on 16 vCPUs (AMD EPYC).", "r²SCAN+rVV10 potentials and edges of a bulk crystal in our DFT code, 2 runs (8 to 12 atoms): 6 s each on 16 vCPUs (AMD EPYC).", "HSE06 band edges of a bulk crystal in our DFT code, 2 runs (8 to 12 atoms): 8 to 10 s each on 16 vCPUs (AMD EPYC, Intel Xeon).", "r²SCAN+rVV10 relaxation of a slab in our DFT code (192 atoms): 7,386 s on 16 vCPUs (Intel Xeon).", "r²SCAN+rVV10 single point of a slab in our DFT code (192 atoms): 1,711 s on 16 vCPUs (Intel Xeon).", "r²SCAN+rVV10 relaxation of a slab in our DFT code, 2 runs (72 to 120 atoms): 193 to 293 s each on 16 vCPUs (Intel Xeon).", "r²SCAN+rVV10 single point of a slab in our DFT code, 2 runs (72 to 120 atoms): 34 to 83 s each on 16 vCPUs (Intel Xeon)."]}